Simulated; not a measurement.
{"property": "nucleation of a metal on a surface: a small cluster, flat against heaped", "metal": "Mg", "atoms": 6, "substrate": "Si(111), with one H on each top Si atom", "series": ["Mg clusters on Si(111), with one H on each top Si atom, by the number of atoms", "Clusters of 6 atoms on Si(111), with one H on each top Si atom, by the metal", "Clusters of 6 Mg atoms, by the substrate"], "slab": "The slab was cut from the bulk crystal, with 3 bilayers and an H-capped back. The lowest bilayer and its H are held. Its cell has 72 atoms.", "method": "Plane-wave PAW DFT, with a dipole correction, a 2×2 k-mesh and 0.03 eV of Gaussian smearing, from which the energies are extrapolated to none. r²SCAN+rVV10 (cutoff 510 eV) chose the structures. PBEsol (510 eV) and rev-vdW-DF2 (510 eV) relaxed those again wherever they give a value, with no wider search. All are on r²SCAN+rVV10's lattice. HSE06+D3(BJ) (510 eV) gives single points on r²SCAN+rVV10's structures. In the DFT code each final energy had a search for lower electronic states with collinear spins, which doesn't try every magnetic order. There is no spin–orbit, zero-point or thermal term, and no vibrations were calculated. The free atom is in each method's lowest state, which needn't be the real atom's.", "search": "The learned potentials PET-MAD-S v1.6.0 and PET-OMat-S v1.0.0 (with D3) and a third one relaxed 490 random, grown and altered starts, and any that split or came within 4.3 Å of its periodic image was dropped. r²SCAN+rVV10 at 450 eV on a 1×1 k-mesh shifted off Γ began to relax 21 of their low structures, and went on with 8, of which 4 had the full settings. A potential also chose some of the relaxations' steps, but every structure here ends on DFT's own forces (at most 0.06 eV/Å, or 0.08 in the other relaxed methods).", "definitions": "A cluster is heaped if an atom sits on top of others, or stands over 1.2 Å above one and clearly further from the slab, so an upright one counts. Any other is called flat, and can be tilted, puckered or even three-dimensional. Either may be a saddle. One under which a bond of the slab has parted counts apart, as reacted. Reactions, alloying and defects weren't searched for. But for their difference, the energies are of the lower of flat and heaped, and a positive binding is a gain.", "known_errors": "This method missed our own marks against measurements. In r²SCAN+rVV10, dimers' binding on metals had a median error of 47% (0.09 eV; always guessing the measured median gives 34%), too strong in 6 of 14, with the right sign in 10 of 11 changes over 0.1 eV. Lone atoms' binding, nearly all on metals, had a median error of 26% (0.53 eV; always guessing the measured median gives 15%), too strong in 21 of 26, with the right sign in 48 of 62 changes over 0.1 eV. Whether the flat cluster of six is the lower gave the observed wetting in 50 of 59 pairs, and wrongly said 'wets' in 9 and 'does not wet' in 0, while guessing that metals alone are wetted gets 50. No nitride, silica or passivated face was among these. A search of twice the effort from another seed, on 25 random pairs of this sort, ended over 0.1 eV lower for 8 of 129 structures and as much higher for 1 (by at most 1.2 eV, or 11% of that one's binding against free atoms). It found 6 forms that the first hadn't, and missed 3. With a denser mesh (and a metal one layer thicker) or a wider sheet, the binding per atom of 12 clusters of four against free atoms moved by at most 0.09 eV (2%). Heaped less flat moved by at most 0.11 eV (10% of its mean size), but for one case whose new search missed the lowest heap, by 2.0 eV.", "doubts": ["Some of these results are doubtful; see the notes after them."], "energies_eV": {"heaped less flat, for the whole cluster (positive if flat is lower)": {"r²SCAN+rVV10": -0.12, "PBEsol": -0.14, "rev-vdW-DF2": 0.09, "HSE06+D3(BJ)": 0.12}, "binding per atom, against lone adatoms": {"r²SCAN+rVV10": 0.49, "PBEsol": 0.51, "rev-vdW-DF2": 0.29, "HSE06+D3(BJ)": 0.32}, "binding of the last atom, against a lone adatom": {"r²SCAN+rVV10": 0.75, "PBEsol": 0.89, "rev-vdW-DF2": 0.53}, "energy per atom over the bulk metal": {"r²SCAN+rVV10": 1.22, "PBEsol": 1.08, "rev-vdW-DF2": 0.94}, "binding per atom, against free atoms": {"r²SCAN+rVV10": 0.6, "PBEsol": 0.63, "rev-vdW-DF2": 0.43, "HSE06+D3(BJ)": 0.62}, "binding against two clusters, of 4 and 2 atoms": {"r²SCAN+rVV10": 1.07, "PBEsol": 1.15, "rev-vdW-DF2": 0.75, "HSE06+D3(BJ)": 0.81}, "binding against two clusters, of 3 and 3 atoms": {"r²SCAN+rVV10": 1.23, "PBEsol": 1.06, "rev-vdW-DF2": 0.77}}, "agreement_on_the_sign": {"heaped less flat, for the whole cluster (positive if flat is lower)": "the methods disagree", "binding per atom, against lone adatoms": "all 4 methods agree"}, "structures_in_r²SCAN+rVV10": {"surface_cell_ang": [[11.53, 0.0], [-5.77, 9.99]], "flat": {"shape": "planar", "raised_atoms": 0, "distances_between_neighbours_ang": [3.06, 3.06, 3.06, 3.07, 3.07, 3.08, 3.3, 3.3, 3.34], "each_atom's_nearest_in_the_slab_ang": ["H 2.66, H 2.80", "H 2.61, H 2.82", "H 2.67, H 2.78", "H 2.41", "H 2.39", "H 2.39"], "heights_over_the_clean_slab's_highest_atom_but_H_ang": [3.18, 3.32, 3.29, 3.45, 3.55, 3.46], "largest_move_of_a_slab_atom_but_H_ang": 0.04, "bader_charge_e": 1.02, "atoms'_Hirshfeld_moments_muB": [0.0, 0.0, 0.0, 0.0, 0.0, 0.0], "moment_of_the_cell_muB": 0.0, "highest_filled_and_lowest_empty_level_on_the_mesh_from_the_vacuum_eV": [-4.03, -3.53], "binding_within_the_cluster_lifted_off_and_frozen_eV": 2.08, "binding_of_that_frozen_cluster_to_the_slab_eV": 1.38, "distance_to_its_periodic_image_ang": 5.4, "atoms_from_its_middle_ang": ["Mg -1.65 0.91 -0.19", "Mg 1.65 1.00 -0.06", "Mg 0.04 -1.93 -0.08", "Mg -3.03 -1.81 0.07", "Mg 3.08 -1.70 0.17", "Mg -0.09 3.53 0.09"], "nearest_slab_atoms_ang": ["H 2.01 -1.12 -1.88", "H 0.19 2.19 -1.87", "H -1.78 -1.15 -1.87", "H -3.84 2.25 -1.87", "H 0.07 -4.51 -1.89", "H 3.94 2.23 -1.89", "H -1.86 5.56 -1.87", "H -3.77 -4.47 -1.88", "H -5.73 -1.13 -1.87"]}, "heaped": {"shape": "three-dimensional", "raised_atoms": 2, "distances_between_neighbours_ang": [2.89, 2.94, 3.02, 3.03, 3.07, 3.07, 3.08, 3.08, 3.19, 3.19, 3.2], "each_atom's_nearest_in_the_slab_ang": ["H 2.35, H 2.64", "H 2.29", "H 2.32", "H 3.23", "H 2.16", "H 4.93"], "heights_over_the_clean_slab's_highest_atom_but_H_ang": [2.45, 3.63, 3.89, 4.03, 2.8, 5.83], "largest_move_of_a_slab_atom_but_H_ang": 0.11, "atoms'_Hirshfeld_moments_muB": [0.0, 0.0, 0.0, 0.0, 0.0, 0.0], "moment_of_the_cell_muB": 0.0, "highest_filled_and_lowest_empty_level_on_the_mesh_from_the_vacuum_eV": [-3.82, -3.51], "binding_within_the_cluster_lifted_off_and_frozen_eV": 2.67, "binding_of_that_frozen_cluster_to_the_slab_eV": 0.91, "distance_to_its_periodic_image_ang": 6.2, "atoms_from_its_middle_ang": ["Mg 3.11 0.12 -1.32", "Mg -1.74 -1.31 -0.14", "Mg 1.30 -1.62 0.12", "Mg -2.54 1.49 0.26", "Mg 0.25 1.05 -0.97", "Mg -0.38 0.27 2.06"], "nearest_slab_atoms_ang": ["H -0.48 2.62 -2.27", "H -2.47 -0.98 -2.28", "H 1.55 -1.42 -2.19", "H 5.39 -0.84 -2.26", "H 3.57 2.64 -2.28", "Si 1.51 -0.88 -3.67", "Si 3.40 0.26 -4.46", "H -4.27 2.49 -2.28", "Si -0.39 2.50 -3.79"]}}, "states_in_HSE06+D3(BJ)": {"flat": {"moment_of_the_cell_muB": 0.0, "highest_filled_and_lowest_empty_level_on_the_mesh_from_the_vacuum_eV": [-4.12, -3.39]}, "heaped": {"moment_of_the_cell_muB": 0.0, "highest_filled_and_lowest_empty_level_on_the_mesh_from_the_vacuum_eV": [-3.86, -3.38]}, "clean slab": {"band_edges_from_the_vacuum_on_a_3x3_mesh_through_Gamma_eV": [-5.15, -3.44]}, "D3's_part_of_heaped_less_flat_which_can_jump_with_coordination_eV": 0.16}, "lone_adatom": {"binding_against_the_free_atom_eV": {"r²SCAN+rVV10": 0.11, "PBEsol": 0.12, "rev-vdW-DF2": 0.14, "HSE06+D3(BJ)": 0.3}, "in_r²SCAN+rVV10": {"each_atom's_nearest_in_the_slab_ang": ["H 3.33"], "heights_over_the_clean_slab's_highest_atom_but_H_ang": [3.97], "largest_move_of_a_slab_atom_but_H_ang": 0.01, "bader_charge_e": 0.07, "atoms'_Hirshfeld_moments_muB": [0.0], "moment_of_the_cell_muB": 0.0, "highest_filled_and_lowest_empty_level_on_the_mesh_from_the_vacuum_eV": [-4.75, -3.68]}}, "free_atom's_unpaired_electrons": {"r²SCAN+rVV10": 0.0, "PBEsol": 0.0, "rev-vdW-DF2": 0.0, "HSE06+D3(BJ)": 0.0}, "bulk_metal_cohesive_energy_eV": {"r²SCAN+rVV10": 1.82, "PBEsol": 1.72, "rev-vdW-DF2": 1.37}, "clean_slab_in_r²SCAN+rVV10": {"band_edges_from_the_vacuum_on_a_3x3_mesh_through_Gamma_eV": [-4.92, -3.63]}, "other_runs": "Those of the lone adatom, the clean slab and the other references are in this pair's record of two atoms, and each smaller cluster's in its own.", "notes_on_the_results": {"doubts": ["The lone adatom is only metastable. A separate search found one that stretches or opens a bond of the surface, and is more strongly bound by 0.49 eV in r²SCAN+rVV10 (82% of its binding), 0.33 eV in PBEsol (73% of its binding) and 0.26 eV in rev-vdW-DF2 (65% of its binding).", "With 4, 5 and 6 Mg a learned potential gave a lower structure that came too near its periodic image, such as an endless chain, so a larger cell may hold a lower and longer shape.", "With 4 and 5 Mg a reacted structure lies lower in r²SCAN+rVV10, so the intact ones that the energies use are only metastable."]}, "run_times": ["relaxations with a learned potential, and not DFT, 5 runs (78 atoms): 1 to 6 s each on one shared H100.", "search for a cluster's structures on the learned potential PET-MAD-S v1.6.0 (78 atoms): 397 s on 8 vCPUs (AMD EPYC).", "search for a cluster's structures on the learned potential PET-OMat-S v1.0.0 (78 atoms): 374 s on 8 vCPUs (AMD EPYC).", "r²SCAN+rVV10 points of a first look at a cluster, in the DFT code, 6 runs (78 atoms): 82 to 369 s each on 8 vCPUs (AMD EPYC, AMD EPYC 9755, Intel Xeon).", "r²SCAN+rVV10 points of a first look at a cluster (first steps chosen on PET-MAD-S v1.6.0, corrected to them), in the DFT code, 4 runs (78 atoms): 97 to 383 s each on 8 vCPUs (AMD EPYC, Intel Xeon).", "r²SCAN+rVV10 points of a first look at a cluster (first steps chosen on PET-OMat-S v1.0.0, corrected to them), in the DFT code, 11 runs (78 atoms): 83 to 338 s each on 8 vCPUs (AMD EPYC, AMD EPYC 9755, Intel Xeon).", "r²SCAN+rVV10 points that relax a cluster, in the DFT code, 4 runs (78 atoms): 15 to 109 s each on 8 vCPUs (AMD EPYC, Intel Xeon).", "r²SCAN+rVV10 points that relax a cluster (first steps chosen on PET-OMat-S v1.0.0, corrected to them), in the DFT code, 4 runs (78 atoms): 58 to 345 s each on 8 vCPUs (AMD EPYC, AMD EPYC 9755).", "r²SCAN+rVV10 points that relax a cluster, with the search for lower states, in the DFT code (78 atoms): 264 s on 16 vCPUs (Intel Xeon).", "r²SCAN+rVV10 points that relax a cluster, with the search for lower states (first steps chosen on PET-OMat-S v1.0.0, corrected to them), in the DFT code, 3 runs (78 atoms): 257 to 434 s each on 16 vCPUs (AMD EPYC).", "PBEsol points that relax a cluster, with the search for lower states (first steps chosen on PET-OMat-S v1.0.0, corrected to them), in the DFT code, 2 runs (78 atoms): 110 to 166 s each on 16 vCPUs (AMD EPYC, AMD EPYC 9755).", "rev-vdW-DF2 points that relax a cluster, with the search for lower states (first steps chosen on PET-OMat-S v1.0.0, corrected to them), in the DFT code, 2 runs (78 atoms): 148 to 223 s each on 16 vCPUs (AMD EPYC 9755, Intel Xeon 6975P-C).", "HSE06+D3(BJ) single point of a cluster on its slab, with the search for lower states, in the DFT code, 2 runs (78 atoms): 484 to 525 s each on 32 vCPUs (AMD EPYC 9755, Intel Xeon).", "r²SCAN+rVV10 single points of a cluster lifted off its slab, with the search for lower states, in the DFT code, 2 runs (6 atoms): 139 to 478 s each on 8 vCPUs (AMD EPYC)."]}